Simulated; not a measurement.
{"material": "P6₃/mmc WS₂(0001) on P6₃mc AlN(0001)A", "family": "junctions of semiconductors and insulators", "design": {"substrate": "AlN", "film": "WS2", "fit": 1}, "method": "One abrupt interface between two stoichiometric slabs in vacuum, at 0 K, with the film strained to the substrate. Indices are on the axes of each space group's standard setting. Each crystal was relaxed beforehand in r²SCAN+rVV10 in VASP. The learned potential PET-MAD ranked its faces and endings, and with D3 chose the arrangement, and but for magnetic metals and some other magnets set the film's thinning and inner displacements and each slab's far face, which DFT holds as they are. r²SCAN+rVV10 in our DFT code (PAW, 480 eV, dipole correction) relaxed up to 6 Å on each side of the interface, and the same atoms of each slab alone, for up to three pairs of endings. The values are those of the pair with the highest work of separation less the cost of its two cuts, which is the potential's less what the bare slabs gain in DFT. Band edges are those of the unstrained bulk crystals in HSE06, plus any spin–orbit shift from r²SCAN in VASP, lined up by the atoms' potentials in each slab's middle, and followed to the interface along any field there.", "check_against_measurements": {"summary": "The valence offsets were compared with published measurements on 103 pairs, whatever face was measured, and the conduction offsets on 40, many of them derived from measured gaps. They were 0.91 and 0.93 eV off (root mean square). Half of the valence offsets were within 0.38 eV, but 19 missed by over 1 eV, and the worst by 3.9 eV. Sorted afterwards, those with a face that is said to be made neutral by a partly filled plane, or with a warning of a field, did no better than predicting no change, and those with a gap of over 6 eV were about 1.2 eV off. The work and the dipole are unchecked. About a fifth of the library was added after this comparison: most of its magnets, ordered alloys and semimetals, every crystal of over 24 atoms, and those with Pr, Nd or a noble gas.", "properties": {"valence offset": {"bar": "missed, with a mean error in a change of 0.92 eV, against a bar of 0.35 and 1.76 for predicting no change", "least_change_taken_as_resolved": "0.95 eV"}, "conduction offset": {"bar": "missed, with a mean error in a change of 0.70 eV, against a bar of 0.35 and 1.42 for predicting no change", "least_change_taken_as_resolved": "0.95 eV"}}}, "warnings": ["Nothing tests how far the two crystals would react in time, or whether this interface could be grown. Other faces, endings or oxygen contents can give very different values."], "caution": "Some of these results are doubtful; see the notes after them.", "substrate": {"formula": "AlN", "space_group": "P6_3mc", "lattice_lengths_A": [3.102, 3.102, 4.972], "face": "(0001)A", "cells_in_the_ending": 4, "outer_planes_before_relaxing": "Al₃, N₄ at 0.6 Å, Al₄ at 2.5 Å", "on_the_relaxed_bare_face": "each element's outermost atom lies at a depth of 0.0 Å for Al and 0.2 Å for N", "hse06_gap_eV": 5.64, "r2scan_rvv10_gap_without_spin_orbit_coupling_eV": 4.88, "spin_orbit_coupling_included": false, "bare_ionisation_energy_eV": 5.82, "bare_electron_affinity_eV": 0.18}, "film": {"formula": "WS2", "space_group": "P6_3/mmc", "lattice_lengths_A": [3.167, 3.167, 12.419], "face": "(0001)", "cells_in_the_ending": 1, "outer_planes_before_relaxing": "S, W at 1.6 Å", "on_the_relaxed_bare_face": "each element's outermost atom lies at a depth of 0.0 Å for S and 1.6 Å for W", "note": "The lattice lengths are the unstrained crystal's, and the bare levels the strained film's.", "hse06_gap_eV": 1.5, "r2scan_rvv10_gap_without_spin_orbit_coupling_eV": 1.11, "spin_orbit_coupling_included": true, "bare_ionisation_energy_eV": 5.33, "bare_electron_affinity_eV": 3.83}, "fit": "4 cells of WS₂(0001) on 4 of AlN(0001)A, with [1-210] along [11-20], in 33.3 Å² and 120 atoms; the film is strained by −2.1% and −2.1% in the plane and +1.6% along its normal", "values": {"valence_offset_eV": 0.75, "conduction_offset_eV": -3.39, "work_of_separation_J_per_m2": 0.73, "shortest_distance_across_A": 2.58, "interface_dipole_eV": 0.27, "alignment": "straddling (type I), with the lower conduction edge in WS₂ and the higher valence edge in WS₂"}, "standard_errors": {"valence_offset_eV": 0.11, "conduction_offset_eV": 0.11, "interface_dipole_eV": 0.11}, "definitions": {"valence_offset_eV": "The film's valence edge less the substrate's.", "conduction_offset_eV": "The film's conduction edge less the substrate's.", "work_of_separation_J_per_m2": "The energy to part the interface into two relaxed slabs, with the film still strained.", "shortest_distance_across_A": "The shortest distance between an atom of the substrate and one of the film.", "interface_dipole_eV": "How far joining raises the film's levels against the substrate's, from where a common vacuum level puts them.", "standard_errors": "Rough allowances for tied endings, a field in a slab, charge in r²SCAN's bands or a semimetal's gap on the k-mesh. They aren't statistical, and leave out the method's own error."}, "search": ["the learned potential PET-MAD, with D3's dispersion, relaxed 32 placings of 2 pairs of endings, and has a work of separation of 1.12 J/m² for this one", "AlN(0001)A is made neutral by a partly filled outer plane, and ends, before relaxing and in 4 cells of its face, in Al₃, N₄ at 0.6 Å, Al₄ at 2.5 Å", "WS₂ ends, before relaxing and in one cell of its face, in S, W at 1.6 Å"], "other_endings": ["in the same DFT with AlN ending in N, Al₄ at 1.9 Å, N₄ at 2.5 Å, which ranks 0.62 J/m² behind: valence offset +3.17 eV, conduction offset −0.97 eV, dipole +0.31 eV and work of separation 0.38 J/m², with a bare ionisation energy of 8.20 eV for AlN and S–N nearest across (its joined cell's furthest atom, of N, moved 1.90 Å; less sure, for a field in a slab, next to no gap in the joined cell, states deep in a bare slab's gap, a rearranged joined cell and a rearranged bare slab)"], "bonding": "shortest distance across 2.58 Å (S–Al, the film's atom first); contacts within 1.17 times their covalent radii and 0.7 Å of both atoms' shortest: S–Al 9.0 per nm² at 2.58 Å", "structure": {"cell_A": [[6.203, 0.0, 0.0], [-3.102, 5.372, 0.0], [0.0, 0.0, 60.48]], "symbols": "Al N N N N Al Al Al Al N N N N Al Al Al Al N N N N Al Al Al Al N N N N Al Al Al Al N N N N Al Al Al Al N N N N Al Al Al Al N N N N Al Al Al Al N N N N Al Al Al Al N N N N Al Al Al S W S S W S S W S S W S S W S S W S S W S S W S S W S S W S S W S S W S S W S S W S S W S S W S", "substrate_atoms": 72, "positions_from_the_learned_potential_A": [[4.65, 2.68, 7.46], [4.65, 1.02, 8.3], [3.21, 3.52, 8.3], [1.55, 0.89, 8.54], [-0.11, 3.52, 8.3], [1.55, 4.47, 8.7], [3.02, 1.74, 9.06], [-1.55, 4.57, 9.06], [0.08, 1.74, 9.06], [1.55, 4.48, 10.71], [3.11, 1.79, 10.92], [-1.55, 4.46, 10.92], [-0.01, 1.8, 10.92], [4.65, 0.88, 11.46], [3.09, 3.59, 11.46], [1.55, 0.89, 11.47], [0.01, 3.59, 11.46], [4.65, 0.9, 13.35], [3.1, 3.58, 13.35], [1.55, 0.9, 13.35], [0.0, 3.58, 13.35], [1.55, 4.48, 13.94], [3.1, 1.79, 13.94], [-1.55, 4.48, 13.94], [0.0, 1.79, 13.94], [1.55, 4.48, 15.84], [3.1, 1.79, 15.84], [-1.55, 4.48, 15.84], [0.0, 1.79, 15.84], [4.65, 0.9, 16.43], [3.1, 3.58, 16.43], [1.55, 0.9, 16.43], [0.0, 3.58, 16.43], [4.65, 0.9, 18.32], [3.1, 3.58, 18.32], [1.55, 0.9, 18.32], [0.0, 3.58, 18.32], [1.55, 4.48, 18.91], [3.1, 1.79, 18.91], [-1.55, 4.48, 18.91], [0.0, 1.79, 18.91], [1.55, 4.48, 20.81], [3.1, 1.79, 20.81], [-1.55, 4.48, 20.81], [0.0, 1.79, 20.81], [4.65, 0.9, 21.4], [3.1, 3.58, 21.4], [1.55, 0.9, 21.4], [0.0, 3.58, 21.4], [4.65, 0.9, 23.29], [3.1, 3.58, 23.29], [1.55, 0.9, 23.29], [0.0, 3.58, 23.29], [1.55, 4.48, 23.89], [3.11, 1.79, 23.89], [-1.55, 4.47, 23.89], [-0.0, 1.79, 23.89], [1.55, 4.48, 25.76], [3.1, 1.79, 25.78], [-1.55, 4.48, 25.79], [-0.0, 1.79, 25.79], [4.65, 0.87, 26.41], [3.08, 3.6, 26.41], [1.55, 0.9, 26.31], [0.03, 3.6, 26.41], [4.65, 0.96, 28.26], [3.15, 3.56, 28.27], [1.55, 0.9, 28.28], [-0.06, 3.56, 28.27], [3.12, 1.81, 28.65], [-1.55, 4.46, 28.65], [-0.02, 1.81, 28.65], [3.1, 3.58, 53.02], [0.0, 0.0, 51.44], [3.1, 3.58, 49.86], [0.0, 0.01, 46.8], [3.1, 3.59, 45.22], [0.0, 0.01, 43.63], [3.11, 3.6, 40.49], [0.01, 0.01, 38.9], [3.11, 3.6, 37.32], [0.0, 1.8, 34.3], [6.19, 0.0, 32.72], [0.01, 1.8, 31.16], [1.55, 0.9, 53.02], [1.55, 2.69, 51.44], [1.55, 0.9, 49.86], [1.55, 2.7, 46.8], [1.55, 0.9, 45.22], [1.55, 2.69, 43.63], [1.56, 0.91, 40.49], [1.56, 2.7, 38.9], [1.56, 0.91, 37.32], [1.55, 4.49, 34.32], [1.55, 2.71, 32.72], [1.55, 4.49, 31.11], [0.0, 3.58, 53.02], [3.1, 0.0, 51.44], [0.0, 3.58, 49.86], [3.1, 0.01, 46.8], [0.0, 3.59, 45.22], [3.1, 0.01, 43.63], [0.01, 3.6, 40.49], [3.11, 0.01, 38.9], [0.01, 3.6, 37.32], [3.1, 1.8, 34.3], [3.12, 0.0, 32.72], [3.1, 1.8, 31.16], [4.66, 0.9, 53.02], [-1.55, 2.69, 51.44], [4.65, 0.9, 49.86], [-1.55, 2.7, 46.8], [4.65, 0.9, 45.22], [-1.55, 2.69, 43.63], [4.66, 0.91, 40.49], [-1.55, 2.7, 38.9], [4.66, 0.91, 37.32], [-1.55, 4.49, 34.3], [-1.55, 2.7, 32.72], [-1.55, 4.49, 31.16]], "relaxed_positions_A": [[4.65, 2.68, 7.46], [4.65, 1.02, 8.3], [3.21, 3.52, 8.3], [1.55, 0.89, 8.54], [-0.11, 3.52, 8.3], [1.55, 4.47, 8.7], [3.02, 1.74, 9.06], [-1.55, 4.57, 9.06], [0.08, 1.74, 9.06], [1.55, 4.48, 10.71], [3.11, 1.79, 10.92], [-1.55, 4.46, 10.92], [-0.01, 1.8, 10.92], [4.65, 0.88, 11.46], [3.09, 3.59, 11.46], [1.55, 0.89, 11.47], [0.01, 3.59, 11.46], [4.65, 0.9, 13.35], [3.1, 3.58, 13.35], [1.55, 0.9, 13.35], [0.0, 3.58, 13.35], [1.55, 4.48, 13.94], [3.1, 1.79, 13.94], [-1.55, 4.48, 13.94], [0.0, 1.79, 13.94], [1.55, 4.48, 15.84], [3.1, 1.79, 15.84], [-1.55, 4.48, 15.84], [0.0, 1.79, 15.84], [4.65, 0.9, 16.43], [3.1, 3.58, 16.43], [1.55, 0.9, 16.43], [0.0, 3.58, 16.43], [4.65, 0.9, 18.32], [3.1, 3.58, 18.32], [1.55, 0.9, 18.32], [0.0, 3.58, 18.32], [1.55, 4.48, 18.91], [3.1, 1.79, 18.91], [-1.55, 4.48, 18.91], [0.0, 1.79, 18.91], [1.55, 4.48, 20.81], [3.1, 1.79, 20.81], [-1.55, 4.48, 20.81], [0.0, 1.79, 20.81], [4.65, 0.9, 21.4], [3.1, 3.58, 21.4], [1.55, 0.9, 21.4], [0.0, 3.58, 21.4], [4.65, 0.9, 23.29], [3.1, 3.58, 23.29], [1.55, 0.9, 23.29], [0.0, 3.58, 23.29], [1.55, 4.48, 23.88], [3.11, 1.79, 23.9], [-1.55, 4.47, 23.9], [-0.0, 1.79, 23.9], [1.55, 4.48, 25.75], [3.1, 1.79, 25.79], [-1.55, 4.48, 25.79], [-0.0, 1.79, 25.79], [4.65, 0.86, 26.41], [3.07, 3.6, 26.41], [1.55, 0.9, 26.31], [0.03, 3.6, 26.41], [4.65, 0.95, 28.27], [3.14, 3.56, 28.27], [1.55, 0.9, 28.27], [-0.04, 3.56, 28.27], [3.13, 1.81, 28.58], [-1.55, 4.45, 28.58], [-0.02, 1.81, 28.59], [3.11, 3.58, 53.26], [0.0, -0.01, 51.68], [3.1, 3.57, 50.09], [0.0, -0.0, 47.03], [3.1, 3.58, 45.45], [0.0, -0.0, 43.87], [3.11, 3.59, 40.72], [0.01, 0.0, 39.14], [3.11, 3.59, 37.55], [0.0, 1.8, 34.32], [6.19, -0.0, 32.73], [0.01, 1.79, 31.16], [1.55, 0.89, 53.26], [1.55, 2.68, 51.68], [1.55, 0.89, 50.09], [1.55, 2.69, 47.03], [1.55, 0.89, 45.45], [1.55, 2.69, 43.87], [1.56, 0.9, 40.72], [1.56, 2.69, 39.14], [1.56, 0.9, 37.55], [1.55, 4.48, 34.34], [1.55, 2.71, 32.73], [1.55, 4.48, 31.1], [0.0, 3.58, 53.26], [3.1, -0.01, 51.68], [0.0, 3.57, 50.09], [3.1, -0.0, 47.03], [0.0, 3.58, 45.45], [3.1, -0.0, 43.87], [0.01, 3.59, 40.72], [3.11, 0.0, 39.14], [0.01, 3.59, 37.55], [3.1, 1.8, 34.32], [3.12, -0.0, 32.73], [3.1, 1.79, 31.16], [4.66, 0.89, 53.26], [-1.55, 2.68, 51.68], [4.66, 0.89, 50.09], [-1.55, 2.69, 47.03], [4.65, 0.89, 45.45], [-1.55, 2.69, 43.87], [4.66, 0.9, 40.72], [-1.54, 2.69, 39.14], [4.66, 0.9, 37.55], [-1.55, 4.48, 34.32], [-1.55, 2.69, 32.73], [-1.55, 4.49, 31.16]], "largest_force_eV_per_A": 0.018}, "notes_on_the_results": {"warnings": ["The slab of AlN carries a field, by which its levels are put 0.75 eV higher at the interface than in its middle. The values are less sure for that.", "Alone, the slab of AlN has states deep in its gap, as a face that isn't fully reconstructed does. Its bare levels, the dipole and the work may therefore be far from a real surface's, and so may the line-up where the crystals hardly bond.", "The joined cell has next to no gap in r²SCAN, so the offsets depend on how the states there are filled.", "The joined cell has rearranged, moving an atom of W in WS₂ by 1.8 Å, and another search could end elsewhere.", "Alone, the slab of WS₂ has rearranged, moving an atom of W by 1.8 Å, much as in the joined cell. Its bare levels are that slab's, and the work is measured against it."]}, "run_times": ["structure search with the learned potential PET-MAD and D3 (120 atoms): 364 s on 16 vCPUs (AMD EPYC).", "r²SCAN+rVV10 potentials and edges of a bulk crystal in our DFT code, 2 runs (4 to 6 atoms): 4 to 7 s each on 16 vCPUs (AMD EPYC).", "HSE06 band edges of a bulk crystal in our DFT code, 2 runs (4 to 6 atoms): 8 to 10 s each on 16 vCPUs (AMD EPYC, Intel Xeon).", "r²SCAN+rVV10 relaxation of a slab in our DFT code, 5 runs (48 to 120 atoms): 47 to 503 s each on 16 vCPUs (AMD EPYC).", "r²SCAN+rVV10 single point of a slab in our DFT code, 5 runs (48 to 120 atoms): 27 to 138 s each on 16 vCPUs (AMD EPYC, Intel Xeon)."]}